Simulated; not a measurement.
{"material": "P6₃/mmc Sm(0001) on F-43m CdTe(110)", "family": "metals on semiconductors and insulators", "design": {"substrate": "CdTe", "film": "Sm", "fit": 1}, "method": "One abrupt interface between two stoichiometric slabs in vacuum, at 0 K, with the film strained to the substrate. Indices are on the axes of each space group's standard setting. Each crystal was relaxed beforehand in r²SCAN+rVV10 in VASP. The learned potential PET-MAD ranked its faces and endings, and with D3 chose the arrangement, and but for magnetic metals and some other magnets set the film's thinning and inner displacements and each slab's far face, which DFT holds as they are. r²SCAN+rVV10 in our DFT code (PAW, 480 eV, dipole correction) relaxed up to 6 Å on each side of the interface, and the same atoms of each slab alone, for up to three pairs of endings. The values are those of the pair with the highest work of separation less the cost of its two cuts, which is the potential's less what the bare slabs gain in DFT. Band edges are those of the unstrained bulk crystals in HSE06, plus any spin–orbit shift from r²SCAN in VASP, lined up by the atoms' potentials in each slab's middle, and followed to the interface along any field there.", "check_against_measurements": {"summary": "The barriers were compared with published measurements on 249 pairs, whatever face was measured and with a pair's two barriers related by its measured gap, and were 0.45 eV off for electrons and 0.53 for holes (root mean square), with the largest misses on wide gaps. Their differences between two substrates under one metal beat predicting none, though for electrons only narrowly without the gaps of over 5 eV, but those between two metals on one substrate didn't: they were 0.44 eV off against 0.38, though 70% of those measured at 0.2 eV or more had the right sign. The works were compared with those of 62 pairs, mostly from liquid drops on ceramics or glass and then raised by 28% (the median by which the solid metals' calculated surface energies exceed their liquids' measured surface tensions), and were 0.76 J/m² too high on average, most of all on nitrides, SiC and diamond, and their differences were worse than predicting none (1.04 against 0.54 J/m²). The dipole is unchecked. Where two metals' barriers were calculated to differ by 0.65 eV or more, the measured difference was typically a third of that, so a ranking of metals is the calculation's, and may not hold in real contacts. The 25 electron barriers that were calculated at 0.6 eV or less, with 1.5 eV or more for holes, were 0.5 eV too low on average. About a fifth of the library was added after this comparison: most of its magnets, ordered alloys and semimetals, every crystal of over 24 atoms, and those with Pr, Nd or a noble gas. Eleven electron barriers with those metals, seven of them Cr's, were then 0.77 eV off, or 0.43 without Cr on BN, which was 2.2 eV too low. Three more were stopped unfinished.", "properties": {"electron barrier": {"bar": "missed, with an error in a change of substrate of 0.63 eV, against a bar of 0.40 and 1.31 for predicting no change", "least_change_taken_as_resolved": "0.65 eV"}, "hole barrier": {"bar": "missed, with an error in a change of substrate of 0.80 eV, against a bar of 0.40 and 1.71 for predicting no change", "least_change_taken_as_resolved": "0.8 eV"}}, "failed": {"a barrier's change between two metals on one substrate": "an error of 0.44 eV, against a bar of 0.40 and 0.38 for predicting no change", "work of separation": "an error in a change of 1.04 J/m², against a bar of 0.45 and 0.54 for predicting no change"}}, "known_limit": "Against measurements of liquid metals on crystals with a gap, this method's works of separation did worse than predicting no change. They are those of ideal, clean faces, and can be many times the measured ones, above all on diamond, SiC and nitrides. Where our DFT code holds a lanthanide's 4f shell in the core, it uses pslibrary's PAW files with an added f projector. That projector was set by agreement with VASP, so a repeat in VASP isn't wholly independent. Our DFT code often warns that a k-mesh, which is shifted off Γ, lacks the crystal's symmetry. For 107 bulk crystals with that warning, the HSE06 gaps were within 0.1 eV of VASP's. Its effect on the slabs is untested.", "warnings": ["The 4f electrons of Sm are held in the core, as for a trivalent atom, by pslibrary's PAW files with an added f projector that was set by agreement with VASP.", "Nothing tests how far the two crystals would react in time, or whether this interface could be grown. Other faces, endings or oxygen contents can give very different values."], "caution": "Some of these results are doubtful; see the notes after them.", "substrate": {"formula": "CdTe", "space_group": "F-43m", "lattice_lengths_A": [6.527, 6.527, 6.527], "face": "(110)", "cells_in_the_ending": 1, "outer_planes_before_relaxing": "CdTe, CdTe at 2.3 Å", "on_the_relaxed_bare_face": "each element's outermost atom lies at a depth of 0.0 Å for Te and 0.8 Å for Cd", "hse06_gap_eV": 1.29, "r2scan_rvv10_gap_without_spin_orbit_coupling_eV": 1.17, "spin_orbit_coupling_included": true, "bare_ionisation_energy_eV": 5.45, "bare_electron_affinity_eV": 4.16}, "film": {"formula": "Sm", "space_group": "P6_3/mmc", "lattice_lengths_A": [3.631, 3.631, 11.685], "face": "(0001)", "cells_in_the_ending": 1, "outer_planes_before_relaxing": "Sm, Sm at 2.9 Å", "note": "The lattice lengths are the unstrained crystal's, and the bare levels the strained film's.", "bare_work_function_eV": 3.3}, "fit": "10 cells of Sm(0001) on 4 of CdTe(110), with [1-100] along [001], in 120.5 Å² and 120 atoms; the film is strained by +3.8% and +1.7% in the plane and −1.6% along its normal", "values": {"electron_barrier_eV": 0.15, "hole_barrier_eV": 1.14, "work_of_separation_J_per_m2": 1.73, "shortest_distance_across_A": 3.08, "interface_dipole_eV": -1.0}, "standard_errors": {"electron_barrier_eV": 0.2, "hole_barrier_eV": 0.2, "interface_dipole_eV": 0.2}, "definitions": {"electron_barrier_eV": "The substrate's conduction edge less the Fermi level.", "hole_barrier_eV": "The Fermi level less the substrate's valence edge.", "work_of_separation_J_per_m2": "The energy to part the interface into two relaxed slabs, with the film still strained.", "shortest_distance_across_A": "The shortest distance between an atom of the substrate and one of the film.", "interface_dipole_eV": "How far joining raises the film's levels against the substrate's, from where a common vacuum level puts them.", "standard_errors": "Rough allowances for tied endings, a field in a slab, charge in r²SCAN's bands or a semimetal's gap on the k-mesh. They aren't statistical, and leave out the method's own error."}, "search": ["the learned potential PET-MAD, with D3's dispersion, relaxed 32 placings, and has a work of separation of 1.79 J/m² for this one", "CdTe ends, before relaxing and in one cell of its face, in CdTe, CdTe at 2.3 Å", "Sm ends, before relaxing and in one cell of its face, in Sm, Sm at 2.9 Å", "the potential has no spin, and was given Y in place of Sm"], "other_endings": [], "bonding": "shortest distance across 3.08 Å (Sm–Te, the film's atom first); contacts within 1.17 times their covalent radii and 0.7 Å of both atoms' shortest: Sm–Te 10.0 per nm² at 3.08–3.32 Å, Sm–Cd 10.0 per nm² at 3.15–3.31 Å", "structure": {"cell_A": [[0.0, 6.527, 0.0], [-18.461, 0.0, 0.0], [0.0, 0.0, 46.08]], "symbols": "Cd Te Cd Te Cd Te Cd Te Cd Te Cd Te Cd Te Cd Te Cd Te Cd Te Cd Te Cd Te Cd Te Cd Te Cd Te Cd Te Cd Te Cd Te Cd Te Cd Te Cd Te Cd Te Cd Te Cd Te Cd Te Cd Te Cd Te Cd Te Cd Te Cd Te Cd Te Cd Te Cd Te Cd Te Cd Te Cd Te Cd Te Cd Te Cd Te Cd Te Sm Sm Sm Sm Sm Sm Sm Sm Sm Sm Sm Sm Sm Sm Sm Sm Sm Sm Sm Sm Sm Sm Sm Sm Sm Sm Sm Sm Sm Sm Sm Sm Sm Sm Sm Sm Sm Sm Sm Sm", "substrate_atoms": 80, "positions_from_the_learned_potential_A": [[-11.54, 3.73, 7.85], [-13.85, 5.04, 7.04], [-13.85, 6.46, 9.46], [-11.54, 1.58, 9.59], [-11.54, 3.26, 11.85], [-13.85, 4.9, 11.85], [-13.85, 6.53, 14.16], [-11.54, 1.63, 14.16], [-11.54, 3.26, 16.47], [-13.85, 4.9, 16.47], [-13.85, 0.0, 18.78], [-11.54, 1.63, 18.78], [-11.54, 3.26, 21.09], [-13.85, 4.9, 21.09], [-13.85, 0.0, 23.39], [-11.54, 1.63, 23.39], [-11.5, 3.35, 25.58], [-13.83, 4.95, 25.68], [-13.84, 6.07, 28.27], [-11.65, 2.35, 28.33], [-6.93, 3.73, 7.85], [-9.23, 5.04, 7.04], [-9.23, 6.46, 9.46], [-6.93, 1.58, 9.59], [-6.92, 3.26, 11.85], [-9.23, 4.9, 11.85], [-9.23, 6.53, 14.16], [-6.92, 1.63, 14.16], [-6.92, 3.26, 16.47], [-9.23, 4.9, 16.47], [-9.23, 0.0, 18.78], [-6.92, 1.63, 18.78], [-6.92, 3.26, 21.09], [-9.23, 4.9, 21.09], [-9.23, 0.0, 23.39], [-6.92, 1.63, 23.39], [-6.98, 3.16, 25.75], [-9.2, 4.96, 25.74], [-10.16, 5.83, 28.29], [-6.87, 1.89, 28.37], [-2.31, 3.73, 7.85], [-4.62, 5.04, 7.04], [-4.62, 6.46, 9.46], [-2.31, 1.58, 9.59], [-2.31, 3.26, 11.85], [-4.62, 4.9, 11.85], [-4.62, 6.53, 14.16], [-2.31, 1.63, 14.16], [-2.31, 3.26, 16.47], [-4.62, 4.9, 16.47], [-4.62, 0.0, 18.78], [-2.31, 1.63, 18.78], [-2.31, 3.26, 21.09], [-4.62, 4.9, 21.09], [-4.62, 0.0, 23.39], [-2.31, 1.63, 23.39], [-2.23, 3.16, 25.76], [-4.61, 4.7, 25.53], [-4.61, 5.03, 28.28], [-2.36, 1.88, 28.37], [-16.16, 3.73, 7.85], [-0.0, 5.04, 7.04], [-0.0, 6.46, 9.46], [-16.16, 1.58, 9.59], [-16.15, 3.26, 11.85], [0.0, 4.9, 11.85], [-18.46, 6.53, 14.16], [-16.15, 1.63, 14.16], [-16.15, 3.26, 16.47], [-18.46, 4.9, 16.47], [0.0, 0.0, 18.78], [-16.15, 1.63, 18.78], [-16.15, 3.26, 21.09], [0.0, 4.9, 21.09], [0.0, 0.0, 23.39], [-16.15, 1.63, 23.39], [-16.16, 3.35, 25.58], [-0.02, 4.95, 25.73], [-17.56, 5.85, 28.29], [-16.02, 2.35, 28.33], [-13.84, 5.93, 39.04], [-13.83, 3.78, 36.29], [-15.65, 4.82, 33.38], [-13.84, 3.61, 30.32], [-17.53, 5.93, 39.04], [-17.53, 3.78, 36.29], [-0.9, 4.89, 33.41], [-17.54, 3.73, 30.63], [-15.68, 2.67, 39.04], [-15.68, 0.52, 36.29], [-17.53, 1.61, 33.41], [-15.71, 0.39, 30.68], [-2.76, 5.93, 39.04], [-2.76, 3.78, 36.29], [-4.61, 4.98, 33.41], [-2.78, 3.89, 30.66], [-0.91, 2.67, 39.04], [-0.91, 0.52, 36.29], [-2.79, 1.67, 33.38], [-0.89, 0.54, 30.66], [-6.45, 5.93, 39.04], [-6.45, 3.78, 36.29], [-8.31, 4.89, 33.41], [-6.44, 3.88, 30.66], [-4.61, 2.67, 39.04], [-4.6, 0.52, 36.29], [-6.44, 1.66, 33.38], [-4.61, 0.73, 30.4], [-10.15, 5.93, 39.04], [-10.14, 3.78, 36.29], [-12.02, 4.81, 33.38], [-10.15, 3.73, 30.63], [-8.3, 2.67, 39.04], [-8.3, 0.52, 36.29], [-10.15, 1.61, 33.41], [-8.35, 0.53, 30.64], [-11.99, 2.67, 39.04], [-11.99, 0.52, 36.29], [-13.84, 1.62, 33.37], [-11.99, 0.38, 30.69]], "relaxed_positions_A": [[-11.54, 3.73, 7.85], [-13.85, 5.04, 7.04], [-13.85, 6.46, 9.46], [-11.54, 1.58, 9.59], [-11.54, 3.26, 11.85], [-13.85, 4.9, 11.85], [-13.85, 6.53, 14.16], [-11.54, 1.63, 14.16], [-11.54, 3.26, 16.47], [-13.85, 4.9, 16.47], [-13.85, 0.0, 18.78], [-11.54, 1.63, 18.78], [-11.54, 3.26, 21.09], [-13.85, 4.9, 21.09], [-13.85, 0.0, 23.39], [-11.54, 1.63, 23.39], [-11.51, 3.33, 25.62], [-13.84, 4.96, 25.68], [-13.84, 6.19, 28.25], [-11.64, 2.23, 28.3], [-6.93, 3.73, 7.85], [-9.23, 5.04, 7.04], [-9.23, 6.46, 9.46], [-6.93, 1.58, 9.59], [-6.92, 3.26, 11.85], [-9.23, 4.9, 11.85], [-9.23, 6.53, 14.16], [-6.92, 1.63, 14.16], [-6.92, 3.26, 16.47], [-9.23, 4.9, 16.47], [-9.23, 0.0, 18.78], [-6.92, 1.63, 18.78], [-6.92, 3.26, 21.09], [-9.23, 4.9, 21.09], [-9.23, 0.0, 23.39], [-6.92, 1.63, 23.39], [-6.98, 3.18, 25.76], [-9.21, 4.95, 25.72], [-10.22, 5.8, 28.26], [-6.89, 1.94, 28.33], [-2.31, 3.73, 7.85], [-4.62, 5.04, 7.04], [-4.62, 6.46, 9.46], [-2.31, 1.58, 9.59], [-2.31, 3.26, 11.85], [-4.62, 4.9, 11.85], [-4.62, 6.53, 14.16], [-2.31, 1.63, 14.16], [-2.31, 3.26, 16.47], [-4.62, 4.9, 16.47], [-4.62, 0.0, 18.78], [-2.31, 1.63, 18.78], [-2.31, 3.26, 21.09], [-4.62, 4.9, 21.09], [-4.62, 0.0, 23.39], [-2.31, 1.63, 23.39], [-2.24, 3.17, 25.76], [-4.61, 4.72, 25.52], [-4.62, 4.99, 28.28], [-2.33, 1.94, 28.33], [-16.16, 3.73, 7.85], [-0.0, 5.04, 7.04], [-0.0, 6.46, 9.46], [-16.16, 1.58, 9.59], [-16.15, 3.26, 11.85], [0.0, 4.9, 11.85], [-18.46, 6.53, 14.16], [-16.15, 1.63, 14.16], [-16.15, 3.26, 16.47], [-18.46, 4.9, 16.47], [0.0, 0.0, 18.78], [-16.15, 1.63, 18.78], [-16.15, 3.26, 21.09], [0.0, 4.9, 21.09], [0.0, 0.0, 23.39], [-16.15, 1.63, 23.39], [-16.17, 3.34, 25.61], [-0.02, 4.95, 25.72], [-17.49, 5.81, 28.26], [-16.05, 2.23, 28.3], [-13.84, 5.88, 39.16], [-13.84, 3.73, 36.41], [-15.63, 4.77, 33.47], [-13.84, 3.63, 30.29], [-17.54, 5.88, 39.16], [-17.53, 3.73, 36.41], [-0.88, 4.89, 33.52], [-17.56, 3.72, 30.68], [-15.69, 2.62, 39.16], [-15.69, 0.47, 36.41], [-17.56, 1.59, 33.51], [-15.74, 0.31, 30.77], [-2.77, 5.88, 39.16], [-2.76, 3.73, 36.41], [-4.61, 4.98, 33.54], [-2.79, 3.88, 30.72], [-0.92, 2.62, 39.16], [-0.92, 0.47, 36.41], [-2.78, 1.64, 33.46], [-0.94, 0.49, 30.67], [-6.46, 5.88, 39.16], [-6.46, 3.73, 36.41], [-8.34, 4.89, 33.52], [-6.43, 3.87, 30.72], [-4.61, 2.62, 39.16], [-4.61, 0.47, 36.41], [-6.44, 1.64, 33.46], [-4.61, 0.77, 30.44], [-10.15, 5.88, 39.16], [-10.15, 3.73, 36.41], [-12.05, 4.77, 33.48], [-10.13, 3.72, 30.68], [-8.31, 2.62, 39.16], [-8.3, 0.47, 36.41], [-10.12, 1.59, 33.51], [-8.29, 0.49, 30.66], [-12.0, 2.62, 39.16], [-11.99, 0.47, 36.41], [-13.84, 1.61, 33.47], [-11.95, 0.31, 30.77]], "largest_force_eV_per_A": 0.037}, "notes_on_the_results": {"warnings": ["The Fermi level has reached r²SCAN's own conduction band, whose carriers hold it back, so the barriers are less sure. The edges are read just behind the relaxed atoms.", "The joined cell has rearranged, moving an atom of Cd in CdTe by 1.6 Å, and another search could end elsewhere.", "The crystals have begun to react or mix, and the values include that. These atoms have lost at least half of their shortest bonds to their own crystal, and are bonded to the other: 2 Te of CdTe (from Cd to Sm) and 1 Cd of CdTe (from Te to Sm)."]}, "run_times": ["structure search with the learned potential PET-MAD and D3 (120 atoms): 197 s on 16 vCPUs (AMD EPYC).", "r²SCAN+rVV10 potentials and edges of a bulk crystal in our DFT code (2 atoms): 4 s on 16 vCPUs (AMD EPYC).", "HSE06 band edges of a bulk crystal in our DFT code (2 atoms): 9 s on 16 vCPUs (AMD EPYC).", "r²SCAN+rVV10 relaxation of a slab in our DFT code, 2 runs (80 to 120 atoms): 154 to 896 s each on 16 vCPUs (Intel Xeon).", "r²SCAN+rVV10 single point of a slab in our DFT code, 2 runs (80 to 120 atoms): 269 to 515 s each on 16 vCPUs (Intel Xeon).", "r²SCAN+rVV10 relaxation of a slab in our DFT code (40 atoms): 409 s on 16 vCPUs (Intel Xeon).", "r²SCAN+rVV10 single point of a slab in our DFT code (40 atoms): 240 s on 16 vCPUs (Intel Xeon)."]}